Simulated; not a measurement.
{"formula": "Ra3(AsO4)2", "space_group": "R-3m", "property": "band gap", "method": {"name": "HSE06, without phonons or spin–orbit coupling, but for the values that name the coupling", "program": "dft", "known_error": "In our tests on crystals other than halides to which it gave 4 to 6 eV, HSE06 missed 14 measured band gaps by 0.4 eV on average, nearly always too narrow, and 28 edges of absorption by as much, either way."}, "notes": ["The change that spin–orbit coupling makes to the gap is from HSE06 made self-consistent with it.", "Coordinates of k are in the reciprocal axes of the conventional cell.", "The remaining notes are on the crystal's structure and ground state.", "Nearly all the compounds of Ra from which the hull is built are copies of like elements' compounds, so a missing competing phase is likelier than usual."], "values": {"band_gap_eV": 5.78, "gap_type": "indirect", "valence_top_at": "zone-boundary point k = (0, 0, 1.5)", "conduction_bottom_at": "Γ", "least_direct_gap_eV": 6.04, "least_direct_gap_at": "Γ", "band_gap_with_spin_orbit_eV": 5.74, "least_direct_gap_with_spin_orbit_eV": 5.96}, "structure": {"cell": {"a": 5.901, "c": 21.883}, "sites": [["Ra", "3a", 0, 0, 0], ["Ra", "6c", 0, 0, 0.2073], ["As", "6c", 0, 0, 0.4074], ["O", "6c", 0, 0, 0.3303], ["O", "18h", 0.1565, 0.8435, 0.5662]], "relaxed_in": "r²SCAN", "starting_structure": "a guess, made by putting other elements into another crystal's structure, with its cell estimated from like compounds, by learned potentials and a fit to DFT's volumes"}, "ground_state": {"method": "r²SCAN", "program": "dft", "energy_above_hull_meV_per_atom": 0, "band_gap_eV": 4.73, "band_gap_with_spin_orbit_eV": 4.7, "magnetic_order": "none"}, "run_times": {"this_property": ["HSE06 single point with band energies, 2 runs (13 atoms, 25 k-points): 21 s (bands at 4 k-points) and 21 s (bands at 1 k-point) on 16 vCPUs (Intel Xeon).", "HSE06+SOC single point with band energies (13 atoms, 25 k-points, bands at 1 k-point): 3.2 min on 32 vCPUs (AMD EPYC).", "Together these used 1.9 vCPU-hours."]}}